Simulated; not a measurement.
{"series": "Thermal ALD from Ni(acac)2 and Al(CH3CH(CH2)CH3)3", "what_changes": "the film or its face", "about": "These values are gathered from the members' own records, and the series may have further members that aren't given here. A pair of members is compared in the methods that have both. The methods disagree on it if two put it in opposite orders, each by more than any stated margin, and it's otherwise too close to tell if one is within that margin. Signs are counted likewise. A percentage is null where the mean size is within the margin. Agreement between methods doesn't show that they're right.", "quantities": [{"quantity": "the lowest temperature at which one dose of the precursor by itself leaves a C atom a nm² in broken ligands, in K", "methods_and_checks": ["Our own mean-field simulations of thermal ALD on one face of the film, every 25 °C from 50 to 650 °C, with rate constants from plane-wave DFT: rev-vdW-DF2's structures and vibrations, and each functional's single points. Doses are 10 Pa of the precursor for 2 s and 100 Pa of each co-reactant for 10 s. optB88-vdW is close kin to rev-vdW-DF2, and RPBE has no dispersion, which can give a molecule a false barrier to landing. The model has only the film's own surface and buries free carbon only where a quantity says so, so it can miss the decomposition that ends a real window. It assumes that by-products never return, so that an uphill cycle can run, that a dose of Si or B limits itself, and that just one layer of a compound film can react in a cycle, and mixes freely. It also assumes that H and a co-reactant's own species don't crowd the precursor's, though in DFT's layers they do. Many windows rest on that, so a note gives rev-vdW-DF2's value with shared crowding where it differs. Each cycle has its own list of steps, whose choice can change a carbon-bearing precursor's growth hundreds of times, and decide whether there is any. A full layer can jam, since a step's products need their whole size in it, which can give a false lack of growth. Growth can be very sensitive to those sizes: making one residue 7% smaller cut one cycle's a hundredfold, and giving fragments that differ only in H their own sizes, in place of one, moved some onsets by over 200 K, in several functionals alike. Growth counts as the film's where it's near its composition, the precursor doesn't go on depositing with its residues, and no one foreign solid stays favoured, with over one atom a nm² of its foreign elements on the face, through all the doses (in unlimited growth, the precursor's) of the last cycle, or of most of the last ones where they swing. One usually is after some dose, so a real film may be impure. Growth doesn't count as self-limited where a longer dose of the precursor, or of a co-reactant with Al or Zn, was found to raise the deposit steeply, to several layers. All four functionals put every checked deposition from a halide, a carbonyl or RuO4 too far uphill, by about half of its enthalpy's mean size, so a lack of growth, or etching, may be false even where they agree. This model missed our pass mark against published processes (70% of each outcome right, and temperatures within 50 K, better than guessing their median and 75% in order). So did an earlier version, whose cases guided its changes. It ran at its own doses, on flat faces, and is fitted to no case, but wasn't built blind to any. Growth counted, self-limited or not, at any temperature that the paper tried, unless one foreign solid stayed favoured. The figures are rev-vdW-DF2's. Its new cases are too few for a pass. Of 6 processes that grew the metal, it grew it in 3, but all of those are just old cases with one more dose. In 6 that grew an oxide or a nitride, it grew no metal, but nothing else either. For 7 precursors, its temperatures of decomposition were a mean 219 K from the published ones (42% of the absolute temperature; +162 K with its sign), or 120 K (23%; +40 K) if their carbon can become graphite, against 85 K for guessing their median. Many of the published ones are only upper bounds, and one is disputed. On the old cases, which are no test of the changes, it grew the metal in 19 of the 24 that did (RPBE in 4, and rev-vdW-DF2 in 2 if every adsorbate crowds every other), and wrongly in 3 of the 11 that didn't. It was off by 78 K (16%; +58 K) in 18 lowest reported temperatures of growth, against 47 K for guessing, and by 267 K (50%; +255 K) in 8 of decomposition, or 126 K (24%; +37 K) with graphite, against 86 K. Temperatures outside 50 to 650 °C count as those ends, and without graphite 9 of the 15 precursors didn't decompose below 650 °C. Most of the processes that grew the metal burn the ligands of Ru, Rh or Ir, and none confirms the model's growth from a chloride, or of a silicide or an aluminide. The model also missed our pass mark on published processes for Co, Cu, Ni, Pt, W and four nitrides, with no silicide or aluminide among them. They were listed beforehand, but the model was then changed after runs on closely related cycles, and a few weren't calculated. In rev-vdW-DF2 it grew the metal in 13 of 15 that did (7 if every adsorbate crowds every other, and 4 in RPBE), though two of those were only a Cu precursor's own decomposition. The count stayed at 13 until more of nitrogen's steps were added, which made it 14, but that came after these results had been seen, so the gain is no test. It grew the metal in just 2 of 12 more that had been set aside as poorer tests. It grew a conducting nitride in 2 of 10 that did, and only from 450 °C. Of 28 that gave an oxide, another nitride or nothing, it wrongly grew the conductor in 11 (4 with that crowding), and nothing in 14. With O₂ or O₃ as the only co-reactant, all 12 processes of Co, Cu, Ni and W really gave oxides, but it gave the metal in 7. It was off by a mean 122 K (23% of the absolute temperature; +89 K with its sign) in 11 lowest reported temperatures of growth, most of all on the nitrides, against 79 K for guessing their median. In 11 temperatures of decomposition, many only bounds and none on Cu or Ni, it was off by 264 K (51%; +264 K), or 135 K (26%; +84 K) with graphite, against 66 K. Those figures count as 650 °C the 2 that didn't grow below that, and the 7 that didn't decompose (1 with graphite)."], "members": [{"member": "NiAl(100)", "note": "Perhaps lower in rev-vdW-DF2, r²SCAN+rVV10, optB88-vdW and RPBE. As the precursor lands, a ligand already lets go of much of its hold on the metal, so its binding includes that, and its first barriers aren't those of the whole molecule. Whether a search finds such a form is partly chance, and can make similar precursors' binding differ by over 2 eV. The precursor's carbon has no sink in the model's main runs, so any that stays shuts the face, and limits the growth by assumption. A lack of deposition by the precursor alone, or a window's upper end, is therefore no sign that it's stable. In the other limit, if its carbon can also become graphite with no barrier, which may be too easy, the precursor alone still stops up to 650 °C in rev-vdW-DF2. Other residues, or fragments that don't reach bare C, can still shut the face, so that is no sign of stability either. Near or below the simulated amounts of O*, DFT's layers rebuild the face or react, so their saturation is unsure, and a real face may go on reacting.", "rev-vdW-DF2": 323.0, "r²SCAN+rVV10": 323.0, "optB88-vdW": 323.0, "RPBE": 323.0}, {"member": "NiAl(110)", "note": "None up to 923 K in RPBE. Perhaps lower in rev-vdW-DF2, r²SCAN+rVV10 and optB88-vdW. The precursor's carbon has no sink in the model's main runs, so any that stays shuts the face, and limits the growth by assumption. A lack of deposition by the precursor alone, or a window's upper end, is therefore no sign that it's stable. In the other limit, if its carbon can also become graphite with no barrier, which may be too easy, the precursor alone still stops up to 650 °C in rev-vdW-DF2. Other residues, or fragments that don't reach bare C, can still shut the face, so that is no sign of stability either.", "rev-vdW-DF2": 323.0, "r²SCAN+rVV10": 323.0, "optB88-vdW": 323.0}, {"member": "Ni₂Al₃(10-11)", "note": "Perhaps lower in rev-vdW-DF2, r²SCAN+rVV10, optB88-vdW and RPBE. As the precursor lands, a ligand already lets go of much of its hold on the metal, so its binding includes that, and its first barriers aren't those of the whole molecule. Whether a search finds such a form is partly chance, and can make similar precursors' binding differ by over 2 eV. The precursor's carbon has no sink in the model's main runs, so any that stays shuts the face, and limits the growth by assumption. A lack of deposition by the precursor alone, or a window's upper end, is therefore no sign that it's stable. In the other limit, if its carbon can also become graphite with no barrier, which may be too easy, the precursor alone still stops up to 650 °C in rev-vdW-DF2. Other residues, or fragments that don't reach bare C, can still shut the face, so that is no sign of stability either.", "rev-vdW-DF2": 323.0, "r²SCAN+rVV10": 323.0, "optB88-vdW": 323.0, "RPBE": 323.0}], "agreement": {"margin": 25.0, "all methods but RPBE": {"on_each_member's_sign": {"agree": 3, "disagree": 0}, "on_each_pair's_order": {"agree": 0, "disagree": 0, "too_close_to_tell": 3}}, "all methods": {"on_each_member's_sign": {"agree": 3, "disagree": 0}, "on_each_pair's_order": {"agree": 0, "disagree": 0, "too_close_to_tell": 3}}, "r²SCAN+rVV10 against rev-vdW-DF2": {"on_each_member's_sign": {"agree": 3, "disagree": 0}, "on_each_pair's_order": {"agree": 0, "disagree": 0, "too_close_to_tell": 3}, "mean_difference": 0.0, "mean_absolute_difference_as_percent_of_the_mean_size": 0.0, "mean_absolute_difference_in_changes_between_members_as_percent_of_their_mean_size": null}, "optB88-vdW against rev-vdW-DF2": {"on_each_member's_sign": {"agree": 3, "disagree": 0}, "on_each_pair's_order": {"agree": 0, "disagree": 0, "too_close_to_tell": 3}, "mean_difference": 0.0, "mean_absolute_difference_as_percent_of_the_mean_size": 0.0, "mean_absolute_difference_in_changes_between_members_as_percent_of_their_mean_size": null}, "RPBE against rev-vdW-DF2": {"on_each_member's_sign": {"agree": 2, "disagree": 0}, "on_each_pair's_order": {"agree": 0, "disagree": 0, "too_close_to_tell": 1}, "mean_difference": 0.0, "mean_absolute_difference_as_percent_of_the_mean_size": 0.0, "mean_absolute_difference_in_changes_between_members_as_percent_of_their_mean_size": null}}}, {"quantity": "the width of the film's window of self-limited growth up to 400 °C, in K (25 for each temperature in it)", "methods_and_checks": ["Our own mean-field simulations of thermal ALD on one face of the film, every 25 °C from 50 to 650 °C, with rate constants from plane-wave DFT: rev-vdW-DF2's structures and vibrations, and each functional's single points. Doses are 10 Pa of the precursor for 2 s and 100 Pa of each co-reactant for 10 s. optB88-vdW is close kin to rev-vdW-DF2, and RPBE has no dispersion, which can give a molecule a false barrier to landing. The model has only the film's own surface and buries free carbon only where a quantity says so, so it can miss the decomposition that ends a real window. It assumes that by-products never return, so that an uphill cycle can run, that a dose of Si or B limits itself, and that just one layer of a compound film can react in a cycle, and mixes freely. It also assumes that H and a co-reactant's own species don't crowd the precursor's, though in DFT's layers they do. Many windows rest on that, so a note gives rev-vdW-DF2's value with shared crowding where it differs. Each cycle has its own list of steps, whose choice can change a carbon-bearing precursor's growth hundreds of times, and decide whether there is any. A full layer can jam, since a step's products need their whole size in it, which can give a false lack of growth. Growth can be very sensitive to those sizes: making one residue 7% smaller cut one cycle's a hundredfold, and giving fragments that differ only in H their own sizes, in place of one, moved some onsets by over 200 K, in several functionals alike. Growth counts as the film's where it's near its composition, the precursor doesn't go on depositing with its residues, and no one foreign solid stays favoured, with over one atom a nm² of its foreign elements on the face, through all the doses (in unlimited growth, the precursor's) of the last cycle, or of most of the last ones where they swing. One usually is after some dose, so a real film may be impure. Growth doesn't count as self-limited where a longer dose of the precursor, or of a co-reactant with Al or Zn, was found to raise the deposit steeply, to several layers. All four functionals put every checked deposition from a halide, a carbonyl or RuO4 too far uphill, by about half of its enthalpy's mean size, so a lack of growth, or etching, may be false even where they agree. This model missed our pass mark against published processes (70% of each outcome right, and temperatures within 50 K, better than guessing their median and 75% in order). So did an earlier version, whose cases guided its changes. It ran at its own doses, on flat faces, and is fitted to no case, but wasn't built blind to any. Growth counted, self-limited or not, at any temperature that the paper tried, unless one foreign solid stayed favoured. The figures are rev-vdW-DF2's. Its new cases are too few for a pass. Of 6 processes that grew the metal, it grew it in 3, but all of those are just old cases with one more dose. In 6 that grew an oxide or a nitride, it grew no metal, but nothing else either. For 7 precursors, its temperatures of decomposition were a mean 219 K from the published ones (42% of the absolute temperature; +162 K with its sign), or 120 K (23%; +40 K) if their carbon can become graphite, against 85 K for guessing their median. Many of the published ones are only upper bounds, and one is disputed. On the old cases, which are no test of the changes, it grew the metal in 19 of the 24 that did (RPBE in 4, and rev-vdW-DF2 in 2 if every adsorbate crowds every other), and wrongly in 3 of the 11 that didn't. It was off by 78 K (16%; +58 K) in 18 lowest reported temperatures of growth, against 47 K for guessing, and by 267 K (50%; +255 K) in 8 of decomposition, or 126 K (24%; +37 K) with graphite, against 86 K. Temperatures outside 50 to 650 °C count as those ends, and without graphite 9 of the 15 precursors didn't decompose below 650 °C. Most of the processes that grew the metal burn the ligands of Ru, Rh or Ir, and none confirms the model's growth from a chloride, or of a silicide or an aluminide. The model also missed our pass mark on published processes for Co, Cu, Ni, Pt, W and four nitrides, with no silicide or aluminide among them. They were listed beforehand, but the model was then changed after runs on closely related cycles, and a few weren't calculated. In rev-vdW-DF2 it grew the metal in 13 of 15 that did (7 if every adsorbate crowds every other, and 4 in RPBE), though two of those were only a Cu precursor's own decomposition. The count stayed at 13 until more of nitrogen's steps were added, which made it 14, but that came after these results had been seen, so the gain is no test. It grew the metal in just 2 of 12 more that had been set aside as poorer tests. It grew a conducting nitride in 2 of 10 that did, and only from 450 °C. Of 28 that gave an oxide, another nitride or nothing, it wrongly grew the conductor in 11 (4 with that crowding), and nothing in 14. With O₂ or O₃ as the only co-reactant, all 12 processes of Co, Cu, Ni and W really gave oxides, but it gave the metal in 7. It was off by a mean 122 K (23% of the absolute temperature; +89 K with its sign) in 11 lowest reported temperatures of growth, most of all on the nitrides, against 79 K for guessing their median. In 11 temperatures of decomposition, many only bounds and none on Cu or Ni, it was off by 264 K (51%; +264 K), or 135 K (26%; +84 K) with graphite, against 66 K. Those figures count as 650 °C the 2 that didn't grow below that, and the 7 that didn't decompose (1 with graphite)."], "members": [{"member": "NiAl(100)", "note": "As the precursor lands, a ligand already lets go of much of its hold on the metal, so its binding includes that, and its first barriers aren't those of the whole molecule. Whether a search finds such a form is partly chance, and can make similar precursors' binding differ by over 2 eV. The precursor's carbon has no sink in the model's main runs, so any that stays shuts the face, and limits the growth by assumption. A lack of deposition by the precursor alone, or a window's upper end, is therefore no sign that it's stable. In the other limit, if its carbon can also become graphite with no barrier, which may be too easy, the precursor alone still stops up to 650 °C in rev-vdW-DF2. Other residues, or fragments that don't reach bare C, can still shut the face, so that is no sign of stability either. Near or below the simulated amounts of O*, DFT's layers rebuild the face or react, so their saturation is unsure, and a real face may go on reacting.", "rev-vdW-DF2": 0.0, "r²SCAN+rVV10": 0.0, "optB88-vdW": 0.0, "RPBE": 0.0}, {"member": "NiAl(110)", "note": "The precursor's carbon has no sink in the model's main runs, so any that stays shuts the face, and limits the growth by assumption. A lack of deposition by the precursor alone, or a window's upper end, is therefore no sign that it's stable. In the other limit, if its carbon can also become graphite with no barrier, which may be too easy, the precursor alone still stops up to 650 °C in rev-vdW-DF2. Other residues, or fragments that don't reach bare C, can still shut the face, so that is no sign of stability either. At 125 to 150 °C in rev-vdW-DF2 the cycles don't settle, but swing, and their mean is given. Such swings need the model's uniform layer, and may not be real.", "rev-vdW-DF2": 0.0, "r²SCAN+rVV10": 0.0, "optB88-vdW": 0.0, "RPBE": 0.0}, {"member": "Ni₂Al₃(10-11)", "note": "As the precursor lands, a ligand already lets go of much of its hold on the metal, so its binding includes that, and its first barriers aren't those of the whole molecule. Whether a search finds such a form is partly chance, and can make similar precursors' binding differ by over 2 eV. The precursor's carbon has no sink in the model's main runs, so any that stays shuts the face, and limits the growth by assumption. A lack of deposition by the precursor alone, or a window's upper end, is therefore no sign that it's stable. In the other limit, if its carbon can also become graphite with no barrier, which may be too easy, the precursor alone still stops up to 650 °C in rev-vdW-DF2. Other residues, or fragments that don't reach bare C, can still shut the face, so that is no sign of stability either.", "rev-vdW-DF2": 0.0, "r²SCAN+rVV10": 0.0, "optB88-vdW": 0.0, "RPBE": 0.0}], "agreement": {"margin": 25.0, "all methods but RPBE": {"on_each_member's_sign": {"agree": 0, "disagree": 0, "too_close_to_tell": 3}, "on_each_pair's_order": {"agree": 0, "disagree": 0, "too_close_to_tell": 3}}, "all methods": {"on_each_member's_sign": {"agree": 0, "disagree": 0, "too_close_to_tell": 3}, "on_each_pair's_order": {"agree": 0, "disagree": 0, "too_close_to_tell": 3}}, "r²SCAN+rVV10 against rev-vdW-DF2": {"on_each_member's_sign": {"agree": 0, "disagree": 0, "too_close_to_tell": 3}, "on_each_pair's_order": {"agree": 0, "disagree": 0, "too_close_to_tell": 3}, "mean_difference": 0.0, "mean_absolute_difference_as_percent_of_the_mean_size": null, "mean_absolute_difference_in_changes_between_members_as_percent_of_their_mean_size": null}, "optB88-vdW against rev-vdW-DF2": {"on_each_member's_sign": {"agree": 0, "disagree": 0, "too_close_to_tell": 3}, "on_each_pair's_order": {"agree": 0, "disagree": 0, "too_close_to_tell": 3}, "mean_difference": 0.0, "mean_absolute_difference_as_percent_of_the_mean_size": null, "mean_absolute_difference_in_changes_between_members_as_percent_of_their_mean_size": null}, "RPBE against rev-vdW-DF2": {"on_each_member's_sign": {"agree": 0, "disagree": 0, "too_close_to_tell": 3}, "on_each_pair's_order": {"agree": 0, "disagree": 0, "too_close_to_tell": 3}, "mean_difference": 0.0, "mean_absolute_difference_as_percent_of_the_mean_size": null, "mean_absolute_difference_in_changes_between_members_as_percent_of_their_mean_size": null}}}]}